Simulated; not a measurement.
{"material": "C2/m Al₂O₃(100) on F-43m CdSe(110)", "family": "junctions of semiconductors and insulators", "design": {"substrate": "CdSe F-43m", "film": "Al2O3 C2/m", "fit": 1}, "method": "One abrupt interface between two stoichiometric slabs in vacuum, at 0 K, with the film strained to the substrate. Each crystal was relaxed beforehand in r²SCAN+rVV10 in VASP. The learned potential PET-MAD ranked its faces and endings, and with D3 chose the arrangement, and but for a ferromagnet set the film's thinning and inner displacements and each slab's far face, which DFT holds as they are. r²SCAN+rVV10 in our DFT code (PAW, 480 eV, dipole correction) relaxed up to 6 Å on each side of the interface, and the same atoms of each slab alone, for up to three pairs of endings. The values are those of the pair with the highest work of separation less what its two cuts cost in the potential. Band edges are those of the unstrained bulk crystals in HSE06, plus any spin–orbit shift from r²SCAN in VASP, lined up by the atoms' potentials in each slab's middle, and followed to the interface along any field there.", "check_against_measurements": {"summary": "The valence offsets were compared with published measurements on 103 pairs, whatever face was measured, and the conduction offsets on 40, many of them derived from measured gaps. They were 0.91 and 0.93 eV off (root mean square). Half of the valence offsets were within 0.38 eV, but 19 missed by over 1 eV, and the worst by 3.9 eV. Sorted afterwards, those with a face that is said to be made neutral by a partly filled plane, or with a warning of a field, did no better than predicting no change, and those with a gap of over 6 eV were about 1.2 eV off. The work and the dipole are unchecked. About a fifth of the library was added after this comparison: most of its magnets, ordered alloys and semimetals, every crystal of over 24 atoms, and those with Pr, Nd or a noble gas.", "properties": {"valence offset": {"bar": "missed, with a mean error in a change of 0.92 eV, against a bar of 0.35 and 1.76 for predicting no change", "least_change_taken_as_resolved": "0.95 eV"}, "conduction offset": {"bar": "missed, with a mean error in a change of 0.70 eV, against a bar of 0.35 and 1.42 for predicting no change", "least_change_taken_as_resolved": "0.95 eV"}}}, "known_limit": "Our DFT code often warns that a k-mesh, which is shifted off Γ, lacks the crystal's symmetry. For 107 bulk crystals with that warning, the HSE06 gaps were within 0.1 eV of VASP's. Its effect on the slabs is untested.", "warnings": ["Nothing tests whether the two crystals would react, or whether this interface could be grown. Other faces, endings or oxygen contents can give very different values."], "substrate": {"formula": "CdSe", "space_group": "F-43m", "lattice_lengths_A": [6.111, 6.111, 6.111], "face": "(110)", "cells_in_the_ending": 1, "outer_planes_before_relaxing": "CdSe, CdSe at 2.2 Å", "hse06_gap_eV": 1.39, "spin_orbit_coupling_included": true, "bare_ionisation_energy_eV": 6.18, "bare_electron_affinity_eV": 4.79}, "film": {"formula": "Al2O3", "space_group": "C2/m", "lattice_lengths_A": [11.754, 2.903, 5.61], "face": "(100)", "cells_in_the_ending": 1, "outer_planes_before_relaxing": "AlO₂, Al at 0.9 Å, O₂ at 2.0 Å", "hse06_gap_eV": 6.64, "spin_orbit_coupling_included": false, "bare_ionisation_energy_eV": 7.98, "bare_electron_affinity_eV": 1.34}, "fit": "5 cells of Al₂O₃(100) on 3 of CdSe(110), with [011] along [001], in 79.2 Å² and 266 atoms; the film is strained by +1.0% and −3.7% in the plane and +1.6% along its normal", "values": {"valence_offset_eV": -1.8, "conduction_offset_eV": 3.44, "work_of_separation_J_per_m2": 0.23, "shortest_distance_across_A": 3.05, "interface_dipole_eV": -0.0, "alignment": "straddling (type I), with the lower conduction edge in CdSe and the higher valence edge in CdSe"}, "standard_errors": {}, "definitions": {"valence_offset_eV": "The film's valence edge less the substrate's.", "conduction_offset_eV": "The film's conduction edge less the substrate's.", "work_of_separation_J_per_m2": "The energy to part the interface into two relaxed slabs, with the film still strained.", "shortest_distance_across_A": "The shortest distance between an atom of the substrate and one of the film.", "interface_dipole_eV": "How far joining raises the film's levels against the substrate's, from where a common vacuum level puts them."}, "search": ["the learned potential PET-MAD, with D3's dispersion, relaxed 32 placings, and has a work of separation of 0.23 J/m² for this one", "CdSe ends, before relaxing and in one cell of its face, in CdSe, CdSe at 2.2 Å", "Al₂O₃ ends, before relaxing and in one cell of its face, in AlO₂, Al at 0.9 Å, O₂ at 2.0 Å"], "other_endings": [], "bonding": "shortest distance across 3.05 Å (Al–Se, the film's atom first); contacts within 1.17 times their covalent radii and 0.7 Å of both atoms' shortest: none", "structure": {"cell_A": [[0.0, 6.111, 0.0], [-12.963, 0.0, 0.0], [0.0, 0.0, 60.48]], "symbols": "Cd Se Cd Se Cd Se Cd Se Cd Se Cd Se Cd Se Cd Se Cd Se Cd Se Cd Se Cd Se Cd Se Cd Se Cd Se Cd Se Cd Se Cd Se Cd Se Cd Se Cd Se Cd Se Cd Se Cd Se Cd Se Cd Se Cd Se Cd Se Cd Se Cd Se Cd Se Cd Se Cd Se O O Al Al O O Al Al O O O O Al Al O O Al Al O O O O Al Al O O Al Al O O O O Al Al O O Al Al O O O O Al Al O O Al Al O O O O Al Al O O Al Al O O O O Al Al O O Al Al O O O O Al Al O O Al Al O O O O Al Al O O Al Al O O O O Al Al O O Al Al O O O O Al Al O O Al Al O O O O Al Al O O Al Al O O O O Al Al O O Al Al O O O O Al Al O O Al Al O O O O Al Al O O Al Al O O O O Al Al O O Al Al O O O O Al Al O O Al Al O O O O Al Al O O Al Al O O O O Al Al O O Al Al O O O O Al Al O O Al Al O O", "substrate_atoms": 66, "positions_from_the_learned_potential_A": [[-8.64, 0.48, 7.88], [-6.48, 1.69, 7.15], [-6.48, 3.07, 9.38], [-8.64, 4.6, 9.55], [-8.64, 0.04, 11.7], [-6.48, 1.57, 11.61], [-6.48, 3.06, 13.81], [-8.64, 4.58, 13.81], [-8.64, 0.0, 15.97], [-6.48, 1.53, 15.97], [-6.48, 3.06, 18.13], [-8.64, 4.58, 18.13], [-8.64, 0.0, 20.29], [-6.48, 1.53, 20.29], [-6.48, 3.06, 22.45], [-8.64, 4.58, 22.45], [-8.65, 0.02, 24.58], [-6.48, 1.54, 24.6], [-6.49, 3.07, 26.78], [-8.65, 4.61, 26.74], [-8.64, 0.49, 28.42], [-6.48, 1.74, 29.01], [-4.32, 0.48, 7.88], [-2.15, 1.69, 7.15], [-2.16, 3.07, 9.38], [-4.32, 4.6, 9.55], [-4.32, 0.04, 11.7], [-2.16, 1.57, 11.61], [-2.16, 3.06, 13.81], [-4.32, 4.58, 13.81], [-4.32, 0.0, 15.97], [-2.16, 1.53, 15.97], [-2.16, 3.06, 18.13], [-4.32, 4.58, 18.13], [-4.32, 0.0, 20.29], [-2.16, 1.53, 20.29], [-2.16, 3.06, 22.45], [-4.32, 4.58, 22.45], [-4.29, 0.04, 24.57], [-2.16, 1.6, 24.68], [-2.18, 3.08, 26.96], [-4.32, 4.6, 26.73], [-4.36, 0.43, 28.45], [-2.16, 1.6, 29.13], [-12.96, 0.48, 7.88], [-10.8, 1.69, 7.15], [-10.8, 3.07, 9.38], [-12.96, 4.6, 9.55], [-12.96, 0.04, 11.7], [-10.8, 1.57, 11.61], [-10.8, 3.06, 13.81], [0.0, 4.58, 13.81], [0.0, 0.0, 15.97], [-10.8, 1.53, 15.97], [-10.8, 3.06, 18.13], [0.0, 4.58, 18.13], [0.0, 0.0, 20.29], [-10.8, 1.53, 20.29], [-10.8, 3.06, 22.45], [0.0, 4.58, 22.45], [-0.03, 0.04, 24.56], [-10.81, 1.55, 24.62], [-10.81, 3.06, 26.83], [-0.01, 4.58, 26.7], [-12.94, 0.41, 28.41], [-10.82, 1.7, 29.05], [-10.26, 5.21, 53.33], [-8.76, 1.82, 53.3], [-6.91, 2.29, 53.07], [-9.5, 0.45, 52.45], [-8.21, 5.93, 51.41], [-6.91, 2.33, 51.25], [-8.22, 2.91, 50.26], [-8.17, 6.02, 49.52], [-8.95, 1.56, 49.44], [-10.08, 5.44, 49.32], [-8.25, 5.88, 47.56], [-11.99, 4.85, 47.42], [-10.18, 5.29, 47.39], [-7.53, 1.07, 46.58], [-8.85, 1.64, 45.58], [-10.12, 5.42, 45.52], [-8.84, 4.76, 44.52], [-8.79, 1.76, 43.71], [-6.98, 2.2, 43.68], [-10.72, 1.18, 43.53], [-8.89, 1.62, 41.77], [-10.03, 5.48, 41.62], [-8.22, 5.92, 41.6], [-8.17, 2.92, 40.78], [-6.89, 2.27, 39.78], [-8.17, 6.05, 39.73], [-9.48, 0.51, 38.73], [-9.43, 3.61, 37.91], [-10.21, 5.28, 37.89], [-8.76, 1.81, 37.74], [-6.93, 2.24, 35.98], [-10.66, 1.23, 35.86], [-8.85, 1.66, 35.79], [-8.79, 4.78, 35.06], [-10.1, 5.35, 34.07], [-8.8, 1.75, 33.9], [-10.1, 2.35, 32.88], [-10.11, 5.38, 32.26], [-10.84, 0.96, 32.06], [-11.94, 4.91, 31.96], [-12.85, 0.32, 53.33], [-11.35, 3.04, 53.3], [-9.51, 3.52, 53.07], [-12.1, 1.67, 52.45], [-10.81, 1.04, 51.41], [-9.5, 3.55, 51.25], [-10.81, 4.13, 50.26], [-10.76, 1.13, 49.52], [-11.55, 2.78, 49.44], [-12.68, 0.55, 49.32], [-10.84, 0.99, 47.56], [-1.62, 6.08, 47.42], [-12.77, 0.4, 47.39], [-10.12, 2.29, 46.58], [-11.44, 2.86, 45.58], [-12.71, 0.53, 45.52], [-11.44, 5.99, 44.52], [-11.39, 2.98, 43.71], [-9.57, 3.42, 43.68], [-0.35, 2.4, 43.53], [-11.48, 2.84, 41.77], [-12.62, 0.6, 41.62], [-10.81, 1.04, 41.6], [-10.76, 4.14, 40.78], [-9.48, 3.49, 39.78], [-10.76, 1.16, 39.73], [-12.08, 1.73, 38.73], [-12.02, 4.83, 37.91], [-12.8, 0.39, 37.89], [-11.36, 3.03, 37.74], [-9.52, 3.46, 35.99], [-0.29, 2.45, 35.85], [-11.45, 2.88, 35.79], [-11.39, 6.0, 35.05], [-12.7, 0.46, 34.07], [-11.39, 2.98, 33.9], [-12.7, 3.57, 32.86], [-12.69, 0.5, 32.26], [-0.45, 2.19, 32.0], [-1.56, 0.01, 31.97], [-2.48, 1.54, 53.33], [-0.98, 4.26, 53.3], [-12.1, 4.74, 53.07], [-1.73, 2.89, 52.45], [-0.44, 2.27, 51.41], [-12.1, 4.77, 51.25], [-0.44, 5.35, 50.26], [-0.39, 2.35, 49.52], [-1.18, 4.01, 49.44], [-2.31, 1.77, 49.32], [-0.47, 2.21, 47.56], [-4.21, 1.19, 47.42], [-2.4, 1.63, 47.39], [-12.72, 3.51, 46.58], [-1.07, 4.08, 45.58], [-2.34, 1.75, 45.52], [-1.07, 1.1, 44.52], [-1.02, 4.2, 43.71], [-12.17, 4.64, 43.68], [-2.94, 3.62, 43.53], [-1.11, 4.06, 41.77], [-2.25, 1.82, 41.62], [-0.44, 2.26, 41.6], [-0.39, 5.36, 40.78], [-12.08, 4.71, 39.78], [-0.39, 2.38, 39.73], [-1.7, 2.95, 38.73], [-1.65, 6.06, 37.91], [-2.43, 1.61, 37.89], [-0.99, 4.25, 37.74], [-12.12, 4.68, 35.99], [-2.88, 3.67, 35.85], [-1.07, 4.11, 35.78], [-1.03, 1.11, 35.02], [-2.33, 1.69, 34.01], [-1.02, 4.19, 33.89], [-2.33, 4.78, 32.86], [-2.32, 1.72, 32.14], [-3.09, 3.43, 32.0], [-4.19, 1.24, 31.95], [-5.07, 2.76, 53.33], [-3.57, 5.48, 53.3], [-1.73, 5.96, 53.07], [-4.32, 4.11, 52.45], [-3.03, 3.49, 51.41], [-1.73, 5.99, 51.25], [-3.04, 0.46, 50.26], [-2.98, 3.57, 49.52], [-3.77, 5.23, 49.44], [-4.9, 3.0, 49.32], [-3.06, 3.43, 47.56], [-6.8, 2.41, 47.42], [-4.99, 2.85, 47.39], [-2.35, 4.73, 46.58], [-3.66, 5.3, 45.58], [-4.94, 2.97, 45.52], [-3.66, 2.32, 44.52], [-3.61, 5.43, 43.71], [-1.8, 5.87, 43.68], [-5.53, 4.84, 43.53], [-3.7, 5.29, 41.77], [-4.85, 3.04, 41.62], [-3.04, 3.48, 41.6], [-2.98, 0.48, 40.78], [-1.71, 5.94, 39.78], [-2.98, 3.6, 39.73], [-4.3, 4.17, 38.73], [-4.25, 1.17, 37.91], [-5.03, 2.83, 37.89], [-3.58, 5.47, 37.74], [-1.75, 5.91, 35.98], [-5.47, 4.9, 35.86], [-3.66, 5.33, 35.78], [-3.6, 2.32, 35.02], [-4.92, 2.91, 34.05], [-3.62, 5.41, 33.89], [-4.92, 6.0, 32.86], [-4.92, 2.94, 32.23], [-5.67, 4.65, 31.98], [-6.77, 2.48, 32.03], [-7.66, 3.99, 53.33], [-6.16, 0.59, 53.3], [-4.32, 1.07, 53.07], [-6.91, 5.34, 52.45], [-5.62, 4.71, 51.41], [-4.32, 1.1, 51.25], [-5.63, 1.68, 50.26], [-5.57, 4.8, 49.52], [-6.36, 0.34, 49.44], [-7.49, 4.22, 49.32], [-5.66, 4.65, 47.56], [-9.39, 3.63, 47.42], [-7.58, 4.07, 47.39], [-4.94, 5.96, 46.58], [-6.25, 0.42, 45.58], [-7.53, 4.19, 45.52], [-6.25, 3.54, 44.52], [-6.2, 0.54, 43.71], [-4.39, 0.98, 43.68], [-8.13, 6.07, 43.53], [-6.29, 0.4, 41.77], [-7.44, 4.26, 41.62], [-5.63, 4.7, 41.6], [-5.58, 1.7, 40.78], [-4.3, 1.05, 39.78], [-5.57, 4.82, 39.73], [-6.89, 5.39, 38.73], [-6.84, 2.39, 37.91], [-7.62, 4.05, 37.89], [-6.17, 0.59, 37.74], [-4.34, 1.02, 35.97], [-8.06, 0.01, 35.87], [-6.25, 0.44, 35.79], [-6.2, 3.55, 35.04], [-7.51, 4.15, 34.07], [-6.21, 0.51, 33.89], [-7.52, 1.11, 32.88], [-7.51, 4.16, 32.25], [-8.26, 5.87, 31.98], [-9.35, 3.69, 31.98]], "relaxed_positions_A": [[-8.64, 0.48, 7.88], [-6.48, 1.69, 7.15], [-6.48, 3.07, 9.38], [-8.64, 4.6, 9.55], [-8.64, 0.04, 11.7], [-6.48, 1.57, 11.61], [-6.48, 3.06, 13.81], [-8.64, 4.58, 13.81], [-8.64, 0.0, 15.97], [-6.48, 1.53, 15.97], [-6.48, 3.06, 18.13], [-8.64, 4.58, 18.13], [-8.64, 0.0, 20.29], [-6.48, 1.53, 20.29], [-6.48, 3.06, 22.45], [-8.64, 4.58, 22.45], [-8.65, 0.02, 24.58], [-6.48, 1.54, 24.61], [-6.49, 3.06, 26.78], [-8.65, 4.61, 26.75], [-8.64, 0.47, 28.45], [-6.48, 1.73, 29.02], [-4.32, 0.48, 7.88], [-2.15, 1.69, 7.15], [-2.16, 3.07, 9.38], [-4.32, 4.6, 9.55], [-4.32, 0.04, 11.7], [-2.16, 1.57, 11.61], [-2.16, 3.06, 13.81], [-4.32, 4.58, 13.81], [-4.32, 0.0, 15.97], [-2.16, 1.53, 15.97], [-2.16, 3.06, 18.13], [-4.32, 4.58, 18.13], [-4.32, 0.0, 20.29], [-2.16, 1.53, 20.29], [-2.16, 3.06, 22.45], [-4.32, 4.58, 22.45], [-4.29, 0.03, 24.57], [-2.16, 1.59, 24.67], [-2.18, 3.07, 26.92], [-4.33, 4.6, 26.73], [-4.35, 0.41, 28.48], [-2.16, 1.61, 29.11], [-12.96, 0.48, 7.88], [-10.8, 1.69, 7.15], [-10.8, 3.07, 9.38], [-12.96, 4.6, 9.55], [-12.96, 0.04, 11.7], [-10.8, 1.57, 11.61], [-10.8, 3.06, 13.81], [0.0, 4.58, 13.81], [0.0, 0.0, 15.97], [-10.8, 1.53, 15.97], [-10.8, 3.06, 18.13], [0.0, 4.58, 18.13], [0.0, 0.0, 20.29], [-10.8, 1.53, 20.29], [-10.8, 3.06, 22.45], [0.0, 4.58, 22.45], [-0.02, 0.04, 24.56], [-10.81, 1.55, 24.62], [-10.8, 3.05, 26.82], [-0.01, 4.57, 26.7], [-12.94, 0.4, 28.41], [-10.82, 1.71, 29.06], [-10.26, 5.21, 53.34], [-8.76, 1.81, 53.31], [-6.91, 2.29, 53.08], [-9.5, 0.45, 52.46], [-8.21, 5.93, 51.42], [-6.91, 2.32, 51.26], [-8.22, 2.9, 50.27], [-8.17, 6.02, 49.53], [-8.95, 1.56, 49.45], [-10.08, 5.44, 49.33], [-8.25, 5.87, 47.58], [-11.99, 4.85, 47.43], [-10.18, 5.29, 47.4], [-7.53, 1.07, 46.59], [-8.85, 1.64, 45.59], [-10.12, 5.41, 45.53], [-8.85, 4.76, 44.53], [-8.79, 1.76, 43.72], [-6.98, 2.2, 43.69], [-10.72, 1.18, 43.54], [-8.89, 1.62, 41.78], [-10.03, 5.48, 41.63], [-8.22, 5.92, 41.61], [-8.17, 2.92, 40.8], [-6.89, 2.27, 39.79], [-8.17, 6.04, 39.74], [-9.48, 0.5, 38.74], [-9.43, 3.61, 37.93], [-10.21, 5.27, 37.9], [-8.76, 1.81, 37.75], [-6.93, 2.24, 35.98], [-10.66, 1.23, 35.86], [-8.85, 1.66, 35.8], [-8.79, 4.78, 35.06], [-10.1, 5.35, 34.07], [-8.8, 1.75, 33.91], [-10.1, 2.35, 32.88], [-10.11, 5.38, 32.26], [-10.84, 0.96, 32.07], [-11.95, 4.91, 31.97], [-12.85, 0.32, 53.34], [-11.35, 3.04, 53.31], [-9.51, 3.51, 53.08], [-12.1, 1.67, 52.46], [-10.81, 1.04, 51.42], [-9.5, 3.55, 51.26], [-10.81, 4.13, 50.27], [-10.76, 1.13, 49.53], [-11.55, 2.78, 49.45], [-12.68, 0.55, 49.33], [-10.84, 0.99, 47.58], [-1.62, 6.07, 47.43], [-12.77, 0.4, 47.4], [-10.12, 2.29, 46.59], [-11.44, 2.86, 45.59], [-12.72, 0.53, 45.53], [-11.44, 5.98, 44.53], [-11.39, 2.98, 43.72], [-9.57, 3.42, 43.69], [-0.35, 2.4, 43.54], [-11.48, 2.84, 41.78], [-12.62, 0.59, 41.63], [-10.81, 1.03, 41.61], [-10.76, 4.14, 40.8], [-9.48, 3.49, 39.79], [-10.76, 1.16, 39.74], [-12.08, 1.73, 38.74], [-12.02, 4.83, 37.93], [-12.81, 0.38, 37.9], [-11.36, 3.03, 37.75], [-9.52, 3.46, 35.99], [-0.29, 2.45, 35.85], [-11.45, 2.88, 35.79], [-11.39, 6.0, 35.05], [-12.7, 0.46, 34.07], [-11.39, 2.98, 33.9], [-12.69, 3.56, 32.86], [-12.69, 0.5, 32.26], [-0.46, 2.19, 32.01], [-1.56, 0.01, 31.98], [-2.48, 1.54, 53.34], [-0.98, 4.26, 53.31], [-12.1, 4.74, 53.08], [-1.73, 2.89, 52.46], [-0.44, 2.26, 51.42], [-12.1, 4.77, 51.26], [-0.44, 5.35, 50.27], [-0.39, 2.35, 49.53], [-1.18, 4.0, 49.45], [-2.31, 1.77, 49.33], [-0.47, 2.21, 47.58], [-4.21, 1.18, 47.43], [-2.4, 1.62, 47.4], [-12.72, 3.51, 46.59], [-1.07, 4.08, 45.59], [-2.34, 1.75, 45.53], [-1.07, 1.1, 44.53], [-1.02, 4.2, 43.72], [-12.17, 4.64, 43.69], [-2.94, 3.62, 43.54], [-1.11, 4.06, 41.78], [-2.25, 1.82, 41.63], [-0.44, 2.26, 41.61], [-0.39, 5.36, 40.8], [-12.08, 4.71, 39.79], [-0.39, 2.38, 39.74], [-1.71, 2.95, 38.74], [-1.65, 6.05, 37.93], [-2.43, 1.61, 37.9], [-0.99, 4.25, 37.75], [-12.12, 4.68, 35.99], [-2.88, 3.67, 35.84], [-1.07, 4.11, 35.78], [-1.03, 1.11, 35.02], [-2.33, 1.69, 34.01], [-1.02, 4.19, 33.89], [-2.33, 4.78, 32.86], [-2.32, 1.72, 32.15], [-3.08, 3.43, 32.0], [-4.19, 1.24, 31.95], [-5.07, 2.76, 53.34], [-3.57, 5.48, 53.31], [-1.73, 5.96, 53.08], [-4.32, 4.11, 52.46], [-3.03, 3.49, 51.42], [-1.73, 5.99, 51.26], [-3.04, 0.46, 50.27], [-2.98, 3.57, 49.53], [-3.77, 5.23, 49.45], [-4.9, 2.99, 49.33], [-3.06, 3.43, 47.58], [-6.8, 2.41, 47.43], [-4.99, 2.85, 47.4], [-2.35, 4.73, 46.59], [-3.66, 5.3, 45.59], [-4.94, 2.97, 45.53], [-3.66, 2.32, 44.53], [-3.61, 5.42, 43.72], [-1.8, 5.86, 43.69], [-5.53, 4.84, 43.54], [-3.7, 5.28, 41.78], [-4.85, 3.04, 41.63], [-3.04, 3.48, 41.61], [-2.98, 0.47, 40.8], [-1.71, 5.93, 39.79], [-2.98, 3.6, 39.74], [-4.3, 4.17, 38.74], [-4.25, 1.17, 37.93], [-5.03, 2.83, 37.9], [-3.58, 5.47, 37.75], [-1.75, 5.91, 35.98], [-5.47, 4.9, 35.86], [-3.66, 5.33, 35.78], [-3.6, 2.32, 35.02], [-4.92, 2.91, 34.05], [-3.62, 5.41, 33.89], [-4.92, 6.01, 32.86], [-4.92, 2.94, 32.22], [-5.67, 4.65, 31.98], [-6.77, 2.48, 32.04], [-7.67, 3.98, 53.34], [-6.16, 0.59, 53.31], [-4.32, 1.07, 53.08], [-6.91, 5.33, 52.46], [-5.62, 4.71, 51.42], [-4.32, 1.1, 51.26], [-5.63, 1.68, 50.27], [-5.58, 4.79, 49.53], [-6.36, 0.34, 49.45], [-7.49, 4.22, 49.33], [-5.66, 4.65, 47.58], [-9.39, 3.63, 47.43], [-7.58, 4.07, 47.4], [-4.94, 5.95, 46.59], [-6.25, 0.41, 45.59], [-7.53, 4.19, 45.53], [-6.25, 3.54, 44.53], [-6.2, 0.54, 43.72], [-4.39, 0.98, 43.69], [-8.13, 6.06, 43.54], [-6.3, 0.39, 41.78], [-7.44, 4.26, 41.63], [-5.63, 4.7, 41.61], [-5.58, 1.7, 40.8], [-4.3, 1.04, 39.79], [-5.58, 4.82, 39.74], [-6.89, 5.39, 38.74], [-6.84, 2.39, 37.93], [-7.62, 4.05, 37.9], [-6.17, 0.58, 37.75], [-4.34, 1.02, 35.98], [-8.06, 0.01, 35.87], [-6.25, 0.44, 35.79], [-6.2, 3.55, 35.04], [-7.51, 4.15, 34.06], [-6.21, 0.51, 33.89], [-7.52, 1.11, 32.88], [-7.51, 4.16, 32.24], [-8.26, 5.87, 31.99], [-9.35, 3.69, 31.99]], "largest_force_eV_per_A": 0.024}, "run_times": ["structure search with the learned potential PET-MAD and D3 (266 atoms): 595 s on 16 vCPUs (AMD EPYC).", "r²SCAN+rVV10 potentials and edges of a bulk crystal in our DFT code, 2 runs (2 to 10 atoms): 5 to 6 s each on 16 vCPUs (Intel Xeon).", "HSE06 band edges of a bulk crystal in our DFT code, 2 runs (2 to 10 atoms): 11 to 27 s each on 16 vCPUs (Intel Xeon).", "r²SCAN+rVV10 relaxation of a slab in our DFT code, 3 runs (66 to 266 atoms): 82 to 738 s each on 16 vCPUs (AMD EPYC).", "r²SCAN+rVV10 single point of a slab in our DFT code, 3 runs (66 to 266 atoms): 51 to 449 s each on 16 vCPUs (AMD EPYC, Intel Xeon)."]}